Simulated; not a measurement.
{"reaction": "CuCl + Cl2 → CuCl3", "what": "Oxidative addition in the gas: the metal inserts into the Cl–Cl bond of Cl2.", "about": "One reaction of two uncharged molecules in the gas. The first is a precursor for atomic layer or chemical vapour deposition, a fragment of one or the product of its earlier exchanges, and the other a co-reactant, etchant, by-product or radical that it may meet. Such reactions run where doses overlap, and are only analogues of those on a surface. The reaction was listed by rule, so the same pair may react faster in another way, and its molecules may never have been made. Each is taken as a monomer, though some, such as BH3 and many of Al's, dimerise. Formulas show which atoms are joined, and no multiple bonds.", "method": {"program": "PySCF 2.15.1, in Gaussian basis sets with density fitting. Elements beyond Kr have scalar-relativistic core potentials, and lighter ones no relativity.", "search": "The learned potential OrbMol-v2 searched each molecule's shapes, conformers and spins. It sought the path from random guesses with the bonds half made, and by drawing the free molecules together, and followed each saddle down on both sides. Isomers of one complex are taken to interconvert freely.", "structures": "The lowest few forms of each molecule and the lowest path's saddles were relaxed in ωB97X-D3(BJ), in def2-TZVP with def2-SVP on C and H. So were that path's intermediates, and the reactants' complex and the deepest one where the potential binds them by over 34 kJ/mol, in one whole spin. That functional also gave the harmonic vibrations (by finite differences), the dipoles, the Mayer bond orders and the Hirshfeld charges, whose free atoms are spherical, spin-restricted Hartree–Fock ones.", "energies": "Single points on those structures in def2-TZVPD, with no counterpoise correction. ωB97M-V is the main method, and each molecule has the spin that is lowest in it. Open shells are unrestricted, and so is a singlet saddle, pair's complex or molecule with a partly filled d shell, where ωB97X-D3(BJ) finds that lower. Those states were tested for stability only in that functional, from which the others start. The d⁰ molecules of Cr, Ru and Os were tested too, unless a doubt says otherwise, but are taken as open shells only where all four functionals prefer that by 8 kJ/mol or more, since exact exchange favours it. Other singlet molecules are restricted and untested. r²SCAN has no exact exchange, and usually puts barriers too low. Spin–orbit coupling is left out, but for the levels of free O, OH and halogen atoms, which are from separate first-order PBE0 runs in our DFT code.", "thermal_terms": "Ideal gases at 1 bar, of rigid rotors with unscaled harmonic vibrations, each in one conformer. The entropy of modes under about 100 cm⁻¹ is damped by Grimme's formula. All the methods share these terms."}, "known_errors": ["Against measurements on small molecules, ωB97M-V missed three of our five marks. Its reaction enthalpies are off by 7 kJ/mol on average (8%) in 27 cases with no transition metal, which passed, and by 20 (24%) in 14 with one, which missed. Its 16 rates of abstraction are off threefold on average, which passed. Its 12 other rates are off twentyfold, and their changes between like cases by 106%, which missed. The worst are its only two of transition metals: Ti(NMe2)4 with NH3 is ten million times too slow, for no known reason, and Fe(CO)4 with H2, which changes spin, 20,000 times too fast. Its 20 activation energies are off by 7 kJ/mol (42%), which missed. In that order CCSD(T), which lacks that Ti case, is off by 6%, 16%, elevenfold, eightfold and 21%. Four more cases have no calculated rate. Nearly all the rates are of silanes and germanes, and none is of Mo, W, Ru, Rh or Ir, nor of an exchange between centres, a silylation, an addition to an oxo or a transfer of O.", "In 47 random cases with a rate, most of them small, a separate search from other random starts gave one over ten times higher in 1 (2%), by 300,000 times, and over ten times lower in 2.", "DFT refines only the potential's lowest saddle for a stage, unless that fails. "], "molecules": {"CuCl": {"spin": "singlet", "charges_e": ["Cu +0.42"], "dipole_D": 5.57, "symmetry_number": 1}, "Cl2": {"spin": "singlet", "reacting_bonds": ["Cl–Cl 1.98 Å, order 1.10"], "charges_e": ["Cl -0.00"], "dipole_D": 0.0, "symmetry_number": 2}, "CuCl3": {"spin": "singlet", "other_spins_over_it_kJ_mol": {"triplet": {"ωB97M-V": 13.7, "PW6B95-D3(BJ)": 11.4, "PBE0-D3(BJ)": 12.2, "r²SCAN-D4": 16.0}}, "reacting_bonds": ["Cu–Cl 2.19 Å, order 0.67", "Cu–Cl 2.18 Å, order 0.68"], "charges_e": ["Cu +0.52"], "dipole_D": 1.45, "symmetry_number": 1}}, "the_parted_bond_in_the_product": "Cl–Cl 2.57 Å, order 0.43", "reaction_enthalpy_at_298_K_kJ_mol": {"ωB97M-V": -75.0, "PW6B95-D3(BJ)": -100.2, "PBE0-D3(BJ)": -108.9, "r²SCAN-D4": -168.3, "range": "93.3 kJ/mol, 82% of their mean size", "signs": "agree"}, "of_which_zero_point_kJ_mol": 2.6, "reaction_entropy_at_298_K_J_mol_K": -115.5, "ωB97M-V_reaction_free_energy_at_1_bar_kJ_mol": {"100 °C": -31.5, "200 °C": -19.4, "300 °C": -7.4, "400 °C": 4.6}, "doubts": ["A single product has to lose its energy in collisions, so at a reactor's low pressure the rate can be far lower, or the product may fall apart in another way.", "Some of these results are doubtful; see the notes after them."], "notes_on_the_results": {"doubts": ["CuCl3 mixes spins (⟨S²⟩ is 0.84 in ωB97M-V, for 0), so one determinant describes it poorly, and nothing was projected out.", "In DFT the singlet path stops at an intermediate, and the rest of the way wasn't followed, so a higher saddle may have been missed.", "Its highest saddle lies below the free reactants in electronic energy, where transition-state theory overstates the rate. No barrier was sought on the way into the complex before it."]}, "run_times": ["search over shapes, conformers and spins, with the learned potential OrbMol-v2, 3 runs (2 to 4 atoms): 8 to 24 s each on 4 vCPUs (AMD EPYC).", "ωB97X-D3(BJ) relaxations and vibrations, and single points in four functionals, in PySCF, 2 runs (2 to 4 atoms): 22 to 1,503 s each on 16 vCPUs (AMD EPYC).", "ωB97X-D3(BJ) relaxations and vibrations, and single points in four functionals, in PySCF (2 atoms): 15 s on 4 vCPUs (Intel Xeon).", "search for a reaction's path, with the learned potential OrbMol-v2, 2 runs (4 atoms): 64 to 100 s each on 16 vCPUs (AMD EPYC, Intel Xeon).", "ωB97X-D3(BJ) saddle search and vibrations, and single points in four functionals, in PySCF (4 atoms): 1,019 s on 8 vCPUs (Intel Xeon).", "ωB97X-D3(BJ) relaxation of a complex, its vibrations, and single points in four functionals, in PySCF (4 atoms): 158 s on 8 vCPUs (AMD EPYC)."]}